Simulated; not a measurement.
{"material": "P6₃/m Si₃N₄(11-20) on P6₃/mmc InGaO₃(0001)", "family": "junctions of semiconductors and insulators", "design": {"substrate": "InGaO3", "film": "Si3N4", "fit": 1}, "method": "One abrupt interface between two stoichiometric slabs in vacuum, at 0 K, with the film strained to the substrate. Indices are on the axes of each space group's standard setting. Each crystal was relaxed beforehand in r²SCAN+rVV10 in VASP. The learned potential PET-MAD ranked its faces and endings, and with D3 chose the arrangement, and but for magnetic metals and some other magnets set the film's thinning and inner displacements and each slab's far face, which DFT holds as they are. r²SCAN+rVV10 in our DFT code (PAW, 480 eV, dipole correction) relaxed up to 6 Å on each side of the interface, and the same atoms of each slab alone, for up to three pairs of endings. The values are those of the pair with the highest work of separation less the cost of its two cuts, which is the potential's less what the bare slabs gain in DFT. Band edges are those of the unstrained bulk crystals in HSE06, plus any spin–orbit shift from r²SCAN in VASP, lined up by the atoms' potentials in each slab's middle, and followed to the interface along any field there.", "check_against_measurements": {"summary": "The valence offsets were compared with published measurements on 103 pairs, whatever face was measured, and the conduction offsets on 40, many of them derived from measured gaps. They were 0.91 and 0.93 eV off (root mean square). Half of the valence offsets were within 0.38 eV, but 19 missed by over 1 eV, and the worst by 3.9 eV. Sorted afterwards, those with a face that is said to be made neutral by a partly filled plane, or with a warning of a field, did no better than predicting no change, and those with a gap of over 6 eV were about 1.2 eV off. The work and the dipole are unchecked. About a fifth of the library was added after this comparison: most of its magnets, ordered alloys and semimetals, every crystal of over 24 atoms, and those with Pr, Nd or a noble gas.", "properties": {"valence offset": {"bar": "missed, with a mean error in a change of 0.92 eV, against a bar of 0.35 and 1.76 for predicting no change", "least_change_taken_as_resolved": "0.95 eV"}, "conduction offset": {"bar": "missed, with a mean error in a change of 0.70 eV, against a bar of 0.35 and 1.42 for predicting no change", "least_change_taken_as_resolved": "0.95 eV"}}}, "warnings": ["Nothing tests how far the two crystals would react in time, or whether this interface could be grown. Other faces, endings or oxygen contents can give very different values."], "caution": "Some of these results are doubtful; see the notes after them.", "substrate": {"formula": "InGaO3", "space_group": "P6_3/mmc", "lattice_lengths_A": [3.322, 3.322, 12.027], "face": "(0001)", "cells_in_the_ending": 2, "outer_planes_before_relaxing": "GaO, O₂ at 2.0 Å", "on_the_relaxed_bare_face": "each element's outermost atom lies at a depth of 0.0 Å for O, 0.7 Å for Ga and 3.5 Å for In", "hse06_gap_eV": 3.3, "r2scan_rvv10_gap_without_spin_orbit_coupling_eV": 2.19, "spin_orbit_coupling_included": true, "bare_ionisation_energy_eV": 8.01, "bare_electron_affinity_eV": 4.71}, "film": {"formula": "Si3N4", "space_group": "P6_3/m", "lattice_lengths_A": [7.597, 7.597, 2.903], "face": "(11-20)", "cells_in_the_ending": 1, "outer_planes_before_relaxing": "N, Si₂N at 1.0 Å, N at 1.4 Å, SiN₂ at 2.4 Å (the cut goes through a plane of Si₂N₂, and leaves it partly filled, with N)", "on_the_relaxed_bare_face": "each element's outermost atom lies at a depth of 0.0 Å for N and 0.6 Å for Si", "note": "The lattice lengths are the unstrained crystal's, and the bare levels the strained film's.", "hse06_gap_eV": 5.79, "r2scan_rvv10_gap_without_spin_orbit_coupling_eV": 4.97, "spin_orbit_coupling_included": false, "bare_ionisation_energy_eV": 10.14, "bare_electron_affinity_eV": 4.35}, "fit": "2 cells of Si₃N₄(11-20) on 8 of InGaO₃(0001), with [0001] along [01-10], in 76.4 Å² and 260 atoms; the film is strained by +1.0% and −0.9% in the plane and −0.1% along its normal", "values": {"valence_offset_eV": -0.76, "conduction_offset_eV": 1.74, "work_of_separation_J_per_m2": 1.58, "shortest_distance_across_A": 1.63, "interface_dipole_eV": 1.37, "alignment": "straddling (type I), with the lower conduction edge in InGaO₃ and the higher valence edge in InGaO₃"}, "standard_errors": {"work_of_separation_J_per_m2": 0.11, "valence_offset_eV": 1.46, "conduction_offset_eV": 1.46, "interface_dipole_eV": 0.27, "shortest_distance_across_A": 0.01}, "definitions": {"valence_offset_eV": "The film's valence edge less the substrate's.", "conduction_offset_eV": "The film's conduction edge less the substrate's.", "work_of_separation_J_per_m2": "The energy to part the interface into two relaxed slabs, with the film still strained.", "shortest_distance_across_A": "The shortest distance between an atom of the substrate and one of the film.", "interface_dipole_eV": "How far joining raises the film's levels against the substrate's, from where a common vacuum level puts them.", "standard_errors": "Rough allowances for tied endings, a field in a slab, charge in r²SCAN's bands or a semimetal's gap on the k-mesh. They aren't statistical, and leave out the method's own error."}, "search": ["the learned potential PET-MAD, with D3's dispersion, relaxed 32 placings of 2 pairs of endings, and has a work of separation of 1.57 J/m² for this one", "InGaO₃(0001) is made neutral by a partly filled outer plane, and ends, before relaxing and in 2 cells of its face, in GaO, O₂ at 2.0 Å", "Si₃N₄ ends, before relaxing and in one cell of its face, in N, Si₂N at 1.0 Å, N at 1.4 Å, SiN₂ at 2.4 Å (the cut goes through a plane of Si₂N₂, and leaves it partly filled, with N)"], "other_endings": ["in the same DFT with Si₃N₄ ending in Si₂N, N at 1.1 Å, N at 1.4 Å, SiN₂ at 2.3 Å (the cut goes through a plane of Si₂N₂, and leaves it partly filled, with Si₂N), which ranks 0.21 J/m² behind: valence offset +2.17 eV, conduction offset +4.66 eV, dipole +0.82 eV and work of separation 1.80 J/m², with a bare ionisation energy of 6.66 eV for Si₃N₄ and Si–O nearest across (its joined cell's furthest atom, of Ga, moved 2.02 Å; less sure, for a field in a slab, charge in r²SCAN's own bands, states deep in a bare slab's gap, a rearranged joined cell, a rearranged bare slab and the start of a reaction or of mixing)", "another pair of endings ties with the first, in this ranking or in the potential's alone, so its values could have come first"], "bonding": "shortest distance across 1.63 Å (Si–O, the film's atom first); contacts within 1.17 times their covalent radii and 0.7 Å of both atoms' shortest: Si–O 2.6 per nm² at 1.63–1.66 Å, N–Ga 3.9 per nm² at 1.98–2.02 Å, Si–Ga 1.3 per nm² at 2.47 Å", "structure": {"cell_A": [[-4.982, -2.877, 0.0], [6.643, -11.506, 0.0], [0.0, 0.0, 53.76]], "symbols": "Ga O O O In In O O Ga O Ga O O O In In O O Ga O Ga O O O In In O O O Ga Ga O O O In In O O Ga O Ga O O O In In O O Ga O Ga O O O In In O O O Ga Ga O O O In In O O Ga O Ga O O O In In O O Ga O Ga O O O In In O O O Ga Ga O O O In In O O Ga O Ga O O O In In O O Ga O Ga O O O In In O O O Ga N Si N Si N Si N N Si N N Si N Si Si N Si N N Si N N Si N N Si N Si Si N Si N N Si N N Si N N Si N Si Si N Si N N Si N N Si N N Si N Si Si N Si N N Si N N Si N Si N Si N N Si N Si N Si N N Si N N Si N Si Si N Si N N Si N N Si N N Si N Si Si N Si N N Si N N Si N N Si N Si Si N Si N N Si N N Si N N Si N Si Si N Si N N Si N N Si N Si N Si N", "substrate_atoms": 120, "positions_from_the_learned_potential_A": [[2.03, -10.34, 7.77], [1.26, -8.86, 7.07], [3.28, -7.69, 9.63], [1.7, -10.52, 9.55], [4.94, -8.65, 10.59], [1.69, -8.61, 10.74], [1.65, -6.72, 11.75], [0.01, -9.58, 11.67], [1.66, -6.71, 13.67], [4.98, -8.63, 13.67], [-0.0, -9.59, 13.67], [1.66, -8.63, 13.67], [1.66, -6.71, 15.62], [-0.0, -9.59, 15.62], [4.98, -8.63, 16.67], [1.66, -8.63, 16.67], [3.32, -7.67, 17.73], [1.66, -10.55, 17.73], [3.32, -7.67, 19.68], [4.98, -8.63, 19.68], [1.66, -10.55, 19.68], [1.66, -8.63, 19.68], [3.37, -7.67, 21.56], [1.66, -10.56, 21.62], [4.96, -8.66, 22.57], [1.73, -8.67, 22.66], [1.74, -6.82, 23.56], [-0.0, -9.57, 23.76], [0.73, -11.0, 26.39], [0.03, -9.54, 25.58], [0.37, -7.46, 7.77], [-0.4, -5.99, 7.07], [1.62, -4.82, 9.63], [0.04, -7.65, 9.55], [3.28, -5.78, 10.59], [0.03, -5.73, 10.74], [-0.01, -3.84, 11.75], [-1.65, -6.7, 11.67], [-0.0, -3.84, 13.67], [3.32, -5.75, 13.67], [-1.66, -6.71, 13.67], [-0.0, -5.75, 13.67], [-0.0, -3.84, 15.62], [-1.66, -6.71, 15.62], [3.32, -5.75, 16.67], [-0.0, -5.75, 16.67], [1.66, -4.79, 17.73], [-0.0, -7.67, 17.73], [1.66, -4.79, 19.68], [3.32, -5.75, 19.68], [-0.0, -7.67, 19.68], [-0.0, -5.75, 19.68], [1.62, -4.83, 21.59], [-0.08, -7.65, 21.67], [3.29, -5.78, 22.61], [0.02, -5.81, 22.91], [0.16, -3.71, 23.69], [-1.96, -6.7, 23.82], [0.85, -5.53, 25.41], [1.53, -3.93, 24.94], [-1.29, -4.58, 7.77], [-2.06, -3.11, 7.07], [-0.04, -1.94, 9.63], [-1.62, -4.77, 9.55], [1.62, -2.9, 10.59], [-1.63, -2.86, 10.74], [4.97, -12.47, 11.75], [-3.31, -3.83, 11.67], [-1.66, -0.96, 13.67], [1.66, -2.88, 13.67], [-3.32, -3.84, 13.67], [-1.66, -2.88, 13.67], [-1.66, -0.96, 15.62], [-3.32, -3.84, 15.62], [1.66, -2.88, 16.67], [-1.66, -2.88, 16.67], [-0.0, -1.92, 17.73], [-1.66, -4.79, 17.73], [-0.0, -1.92, 19.68], [1.66, -2.88, 19.68], [-1.66, -4.79, 19.68], [-1.66, -2.88, 19.68], [-0.01, -1.86, 21.63], [-1.59, -4.73, 21.73], [-3.32, -5.74, 22.32], [-1.68, -2.84, 22.87], [4.97, -12.47, 23.73], [-3.31, -3.76, 24.19], [1.43, -2.81, 26.43], [-3.82, -3.59, 26.03], [-2.95, -1.71, 7.77], [2.93, -11.74, 7.07], [4.94, -10.57, 9.63], [3.36, -13.4, 9.55], [6.6, -11.53, 10.59], [3.35, -11.49, 10.74], [3.31, -9.59, 11.75], [1.67, -12.46, 11.67], [3.32, -9.59, 13.67], [0.0, 0.0, 13.67], [1.66, -12.46, 13.67], [3.32, -11.51, 13.67], [3.32, -9.59, 15.62], [1.66, -12.46, 15.62], [0.0, 0.0, 16.67], [3.32, -11.51, 16.67], [4.98, -10.55, 17.73], [3.32, -13.42, 17.73], [4.98, -10.55, 19.68], [0.0, 0.0, 19.68], [3.32, -13.42, 19.68], [3.32, -11.51, 19.68], [5.04, -10.57, 21.61], [-3.36, -1.99, 21.71], [6.63, -11.51, 22.85], [3.38, -11.48, 22.72], [3.39, -9.58, 23.68], [1.62, -12.36, 23.76], [6.29, -11.28, 25.88], [1.17, -12.46, 25.54], [0.01, -3.56, 46.69], [1.46, -3.2, 46.1], [2.44, -4.88, 45.82], [1.57, -6.26, 45.41], [4.51, -8.48, 45.42], [3.12, -8.93, 44.72], [2.2, -7.33, 44.34], [1.29, -2.9, 44.26], [0.59, -1.67, 43.42], [-1.11, -1.61, 43.22], [3.4, -9.41, 42.98], [1.83, -3.83, 42.96], [1.05, -5.34, 42.81], [1.93, -6.88, 42.74], [4.86, -9.07, 42.17], [5.74, -10.6, 41.95], [4.95, -12.11, 41.88], [3.36, -6.48, 41.9], [1.17, -2.67, 41.69], [-0.29, -3.03, 40.73], [-1.13, -1.57, 40.54], [4.55, -8.53, 40.54], [3.69, -7.04, 40.32], [2.19, -7.32, 39.51], [0.09, -3.68, 39.17], [5.07, -9.44, 39.16], [4.31, -10.99, 39.13], [-1.47, -0.99, 38.94], [1.57, -3.37, 38.34], [2.43, -4.86, 38.15], [1.67, -6.42, 38.12], [0.01, -0.67, 38.11], [4.55, -8.54, 37.77], [3.05, -8.81, 36.96], [2.19, -7.33, 36.74], [1.23, -2.78, 36.74], [0.37, -1.29, 36.53], [-1.13, -1.57, 35.71], [3.41, -9.44, 35.38], [1.75, -3.69, 35.37], [0.99, -5.24, 35.33], [1.85, -6.74, 35.15], [4.89, -9.12, 34.54], [5.76, -10.62, 34.36], [4.99, -12.17, 34.33], [3.33, -6.42, 34.31], [1.23, -2.78, 33.98], [-0.27, -3.06, 33.17], [-1.13, -1.57, 32.94], [4.56, -8.55, 32.95], [3.69, -7.08, 32.75], [2.23, -7.41, 31.86], [0.09, -3.66, 31.62], [5.12, -9.52, 31.62], [4.33, -11.04, 31.54], [-1.44, -1.05, 31.29], [1.53, -3.3, 30.75], [2.4, -4.82, 30.7], [1.66, -6.36, 30.43], [0.03, -0.67, 30.48], [4.56, -8.56, 30.26], [2.87, -8.53, 29.96], [2.15, -7.32, 29.19], [1.23, -2.77, 29.19], [0.32, -1.27, 28.81], [-1.08, -1.64, 28.05], [1.75, -3.64, 27.83], [1.06, -5.24, 27.84], [1.59, -6.48, 26.53], [3.3, -6.3, 26.55], [-2.48, -5.0, 46.69], [-1.03, -4.63, 46.1], [-0.06, -6.32, 45.82], [-0.92, -7.69, 45.41], [2.02, -9.92, 45.42], [0.62, -10.37, 44.72], [-0.3, -8.77, 44.34], [-1.2, -4.33, 44.26], [-1.9, -3.11, 43.42], [-3.6, -3.05, 43.22], [0.91, -10.85, 42.98], [-0.66, -5.26, 42.96], [-1.45, -6.78, 42.81], [-0.56, -8.31, 42.74], [2.37, -10.51, 42.17], [3.25, -12.04, 41.95], [2.46, -13.55, 41.88], [0.87, -7.91, 41.9], [-1.32, -4.11, 41.69], [-2.78, -4.47, 40.73], [-3.62, -3.01, 40.54], [2.06, -9.97, 40.54], [1.2, -8.48, 40.32], [-0.3, -8.76, 39.51], [-2.4, -5.12, 39.17], [2.58, -10.88, 39.16], [1.82, -12.43, 39.13], [-3.96, -2.42, 38.94], [-0.92, -4.8, 38.34], [-0.06, -6.3, 38.15], [-0.82, -7.86, 38.12], [-2.48, -2.11, 38.11], [2.06, -9.97, 37.77], [0.56, -10.25, 36.96], [-0.3, -8.76, 36.74], [-1.26, -4.22, 36.74], [-2.12, -2.73, 36.53], [-3.62, -3.01, 35.71], [0.92, -10.88, 35.38], [-0.74, -5.12, 35.37], [-1.5, -6.68, 35.33], [-0.64, -8.18, 35.15], [2.4, -10.56, 34.54], [3.26, -12.05, 34.36], [2.5, -13.61, 34.33], [0.84, -7.86, 34.31], [-1.26, -4.22, 33.98], [-2.76, -4.5, 33.17], [-3.62, -3.01, 32.95], [2.07, -10.0, 32.95], [1.24, -8.52, 32.75], [-0.21, -8.89, 31.76], [-2.41, -5.12, 31.62], [2.63, -10.96, 31.61], [1.84, -12.47, 31.57], [-3.92, -2.48, 31.32], [-1.0, -4.67, 30.8], [-0.1, -6.2, 30.45], [-0.9, -7.75, 30.47], [-2.49, -2.14, 30.46], [2.06, -10.01, 30.25], [0.36, -9.93, 30.05], [-0.37, -8.73, 29.17], [-1.26, -4.2, 29.21], [-2.11, -2.69, 28.75], [-3.5, -3.21, 27.94], [-0.5, -5.43, 28.41], [-1.5, -6.67, 27.89], [-0.72, -8.17, 27.5], [0.71, -7.96, 26.62]], "relaxed_positions_A": [[2.03, -10.34, 7.77], [1.26, -8.86, 7.07], [3.28, -7.69, 9.63], [1.7, -10.52, 9.55], [4.94, -8.65, 10.59], [1.69, -8.61, 10.74], [1.65, -6.72, 11.75], [0.01, -9.58, 11.67], [1.66, -6.71, 13.67], [4.98, -8.63, 13.67], [0.0, -9.59, 13.67], [1.66, -8.63, 13.67], [1.66, -6.71, 15.62], [0.0, -9.59, 15.62], [4.98, -8.63, 16.67], [1.66, -8.63, 16.67], [3.32, -7.67, 17.73], [1.66, -10.55, 17.73], [3.32, -7.67, 19.68], [4.98, -8.63, 19.68], [1.66, -10.55, 19.68], [1.66, -8.63, 19.68], [3.37, -7.66, 21.56], [1.66, -10.56, 21.62], [4.96, -8.65, 22.56], [1.73, -8.67, 22.66], [1.74, -6.82, 23.58], [0.0, -9.57, 23.75], [0.7, -11.02, 26.39], [0.03, -9.54, 25.57], [0.37, -7.46, 7.77], [-0.4, -5.99, 7.07], [1.62, -4.82, 9.63], [0.04, -7.65, 9.55], [3.28, -5.78, 10.59], [0.03, -5.73, 10.74], [-0.01, -3.84, 11.75], [-1.65, -6.7, 11.67], [0.0, -3.84, 13.67], [3.32, -5.75, 13.67], [-1.66, -6.71, 13.67], [0.0, -5.75, 13.67], [0.0, -3.84, 15.62], [-1.66, -6.71, 15.62], [3.32, -5.75, 16.67], [0.0, -5.75, 16.67], [1.66, -4.79, 17.73], [0.0, -7.67, 17.73], [1.66, -4.79, 19.68], [3.32, -5.75, 19.68], [0.0, -7.67, 19.68], [0.0, -5.75, 19.68], [1.61, -4.83, 21.59], [-0.08, -7.64, 21.67], [3.29, -5.78, 22.62], [0.02, -5.81, 22.9], [0.15, -3.7, 23.68], [-1.96, -6.7, 23.83], [0.82, -5.52, 25.41], [1.51, -3.93, 24.93], [-1.29, -4.58, 7.77], [-2.06, -3.11, 7.07], [-0.04, -1.94, 9.63], [-1.62, -4.77, 9.55], [1.62, -2.9, 10.59], [-1.63, -2.86, 10.74], [4.97, -12.47, 11.75], [-3.31, -3.83, 11.67], [-1.66, -0.96, 13.67], [1.66, -2.88, 13.67], [-3.32, -3.84, 13.67], [-1.66, -2.88, 13.67], [-1.66, -0.96, 15.62], [-3.32, -3.84, 15.62], [1.66, -2.88, 16.67], [-1.66, -2.88, 16.67], [0.0, -1.92, 17.73], [-1.66, -4.79, 17.73], [0.0, -1.92, 19.68], [1.66, -2.88, 19.68], [-1.66, -4.79, 19.68], [-1.66, -2.88, 19.68], [-0.01, -1.86, 21.63], [-1.59, -4.73, 21.73], [-3.32, -5.74, 22.31], [-1.69, -2.83, 22.87], [4.97, -12.46, 23.73], [-3.32, -3.75, 24.21], [1.44, -2.81, 26.43], [-3.84, -3.59, 26.04], [-2.95, -1.71, 7.77], [2.93, -11.74, 7.07], [4.94, -10.57, 9.63], [3.36, -13.4, 9.55], [6.6, -11.53, 10.59], [3.35, -11.49, 10.74], [3.31, -9.59, 11.75], [1.67, -12.46, 11.67], [3.32, -9.59, 13.67], [0.0, 0.0, 13.67], [1.66, -12.46, 13.67], [3.32, -11.51, 13.67], [3.32, -9.59, 15.62], [1.66, -12.46, 15.62], [0.0, 0.0, 16.67], [3.32, -11.51, 16.67], [4.98, -10.55, 17.73], [3.32, -13.42, 17.73], [4.98, -10.55, 19.68], [0.0, 0.0, 19.68], [3.32, -13.42, 19.68], [3.32, -11.51, 19.68], [5.04, -10.57, 21.6], [-3.36, -1.99, 21.71], [6.62, -11.52, 22.83], [3.38, -11.48, 22.73], [3.4, -9.58, 23.69], [1.62, -12.36, 23.76], [6.27, -11.27, 25.94], [1.14, -12.47, 25.53], [0.01, -3.57, 46.71], [1.46, -3.21, 46.12], [2.43, -4.89, 45.84], [1.56, -6.27, 45.43], [4.51, -8.49, 45.44], [3.11, -8.94, 44.74], [2.19, -7.35, 44.36], [1.29, -2.91, 44.28], [0.58, -1.68, 43.43], [-1.11, -1.62, 43.24], [3.39, -9.43, 42.99], [1.83, -3.84, 42.97], [1.04, -5.35, 42.83], [1.93, -6.89, 42.75], [4.85, -9.08, 42.19], [5.73, -10.61, 41.97], [4.95, -12.12, 41.9], [3.36, -6.49, 41.91], [1.16, -2.69, 41.71], [-0.29, -3.04, 40.74], [-1.14, -1.59, 40.55], [4.54, -8.54, 40.55], [3.68, -7.06, 40.34], [2.18, -7.33, 39.52], [0.08, -3.7, 39.19], [5.07, -9.45, 39.18], [4.3, -11.01, 39.14], [-1.48, -1.0, 38.96], [1.56, -3.38, 38.35], [2.43, -4.88, 38.17], [1.66, -6.43, 38.14], [0.0, -0.68, 38.12], [4.55, -8.55, 37.79], [3.05, -8.83, 36.98], [2.19, -7.34, 36.76], [1.22, -2.79, 36.76], [0.36, -1.3, 36.54], [-1.14, -1.58, 35.73], [3.41, -9.45, 35.4], [1.74, -3.7, 35.38], [0.98, -5.25, 35.35], [1.85, -6.75, 35.17], [4.88, -9.13, 34.56], [5.75, -10.63, 34.37], [4.98, -12.18, 34.34], [3.32, -6.43, 34.33], [1.22, -2.8, 34.0], [-0.28, -3.07, 33.18], [-1.14, -1.59, 32.96], [4.55, -8.56, 32.96], [3.68, -7.09, 32.76], [2.18, -7.35, 31.94], [0.08, -3.68, 31.63], [5.11, -9.54, 31.63], [4.32, -11.05, 31.57], [-1.44, -1.06, 31.3], [1.53, -3.32, 30.75], [2.4, -4.84, 30.7], [1.66, -6.39, 30.48], [0.02, -0.68, 30.49], [4.56, -8.58, 30.25], [2.91, -8.61, 29.82], [2.16, -7.34, 29.23], [1.23, -2.78, 29.19], [0.32, -1.28, 28.82], [-1.08, -1.64, 28.06], [1.76, -3.64, 27.83], [1.07, -5.25, 27.84], [1.58, -6.48, 26.49], [3.3, -6.3, 26.53], [-2.48, -5.01, 46.71], [-1.03, -4.65, 46.12], [-0.06, -6.33, 45.84], [-0.93, -7.71, 45.43], [2.02, -9.93, 45.44], [0.62, -10.38, 44.74], [-0.3, -8.79, 44.36], [-1.2, -4.35, 44.28], [-1.91, -3.12, 43.43], [-3.61, -3.06, 43.24], [0.9, -10.87, 42.99], [-0.66, -5.28, 42.97], [-1.45, -6.79, 42.83], [-0.57, -8.33, 42.75], [2.36, -10.52, 42.19], [3.24, -12.05, 41.97], [2.45, -13.56, 41.9], [0.86, -7.93, 41.91], [-1.33, -4.12, 41.71], [-2.78, -4.48, 40.74], [-3.63, -3.02, 40.55], [2.05, -9.98, 40.55], [1.19, -8.49, 40.34], [-0.31, -8.77, 39.52], [-2.41, -5.14, 39.19], [2.58, -10.89, 39.18], [1.81, -12.44, 39.14], [-3.97, -2.44, 38.96], [-0.93, -4.82, 38.35], [-0.06, -6.31, 38.17], [-0.83, -7.87, 38.14], [-2.49, -2.12, 38.12], [2.05, -9.99, 37.79], [0.55, -10.27, 36.98], [-0.31, -8.78, 36.76], [-1.27, -4.23, 36.76], [-2.13, -2.74, 36.54], [-3.63, -3.02, 35.73], [0.91, -10.89, 35.4], [-0.75, -5.14, 35.38], [-1.51, -6.69, 35.35], [-0.65, -8.19, 35.17], [2.39, -10.57, 34.56], [3.26, -12.07, 34.37], [2.49, -13.62, 34.34], [0.83, -7.87, 34.33], [-1.27, -4.23, 34.0], [-2.77, -4.51, 33.18], [-3.62, -3.03, 32.97], [2.06, -10.0, 32.97], [1.23, -8.51, 32.76], [-0.21, -8.93, 31.75], [-2.42, -5.13, 31.64], [2.62, -10.97, 31.63], [1.83, -12.48, 31.6], [-3.93, -2.49, 31.33], [-0.99, -4.71, 30.81], [-0.1, -6.24, 30.52], [-0.91, -7.76, 30.46], [-2.49, -2.15, 30.48], [2.06, -10.03, 30.24], [0.35, -9.93, 30.05], [-0.38, -8.74, 29.17], [-1.26, -4.22, 29.22], [-2.11, -2.69, 28.76], [-3.51, -3.21, 27.95], [-0.5, -5.4, 28.35], [-1.49, -6.68, 27.9], [-0.71, -8.18, 27.49], [0.72, -7.96, 26.62]], "largest_force_eV_per_A": 0.09}, "notes_on_the_results": {"warnings": ["InGaO₃'s bare levels, and so the dipole, are those of its partly filled plane, and may be far from a real surface's. So may the line-up, where the crystals hardly bond.", "Alone, the slab of Si₃N₄ carries a field, by which its bare levels were moved 0.15 eV.", "Alone, the slab of Si₃N₄ has states deep in its gap, as a face that isn't fully reconstructed does. Its bare levels, the dipole and the work may therefore be far from a real surface's, and so may the line-up where the crystals hardly bond.", "The joined cell has rearranged, moving an atom of O in InGaO₃ by 2.5 Å, and another search could end elsewhere.", "The crystals have begun to react or mix, and the values include that. These atoms have lost at least half of their shortest bonds to their own crystal, and are bonded to the other: 1 O of InGaO₃ (from Ga to Si)."]}, "run_times": ["structure search with the learned potential PET-MAD and D3 (260 atoms): 851 s on 16 vCPUs (Intel Xeon).", "r²SCAN+rVV10 potentials and edges of a bulk crystal in our DFT code, 2 runs (10 to 14 atoms): 6 to 7 s each on 16 vCPUs (AMD EPYC).", "HSE06 band edges of a bulk crystal in our DFT code, 2 runs (10 to 14 atoms): 8 to 12 s each on 16 vCPUs (AMD EPYC).", "r²SCAN+rVV10 relaxation of a slab in our DFT code, 5 runs (120 to 260 atoms): 115 to 2,078 s each on 16 vCPUs (AMD EPYC).", "r²SCAN+rVV10 single point of a slab in our DFT code, 5 runs (120 to 260 atoms): 51 to 358 s each on 16 vCPUs (AMD EPYC)."]}